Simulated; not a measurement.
{"material": "P6₃/mmc Hf(0001) on Pm-3m LaAlO₃(110)", "family": "metals on semiconductors and insulators", "design": {"substrate": "LaAlO3 Pm-3m", "film": "Hf", "fit": 1}, "method": "One abrupt interface between two stoichiometric slabs in vacuum, at 0 K, with the film strained to the substrate. Indices are on the axes of each space group's standard setting. Each crystal was relaxed beforehand in r²SCAN+rVV10 in VASP. The learned potential PET-MAD ranked its faces and endings, and with D3 chose the arrangement, and but for magnetic metals and some other magnets set the film's thinning and inner displacements and each slab's far face, which DFT holds as they are. r²SCAN+rVV10 in our DFT code (PAW, 480 eV, dipole correction) relaxed up to 6 Å on each side of the interface, and the same atoms of each slab alone, for up to three pairs of endings. The values are those of the pair with the highest work of separation less the cost of its two cuts, which is the potential's less what the bare slabs gain in DFT. Band edges are those of the unstrained bulk crystals in HSE06, plus any spin–orbit shift from r²SCAN in VASP, lined up by the atoms' potentials in each slab's middle, and followed to the interface along any field there.", "check_against_measurements": {"summary": "The barriers were compared with published measurements on 249 pairs, whatever face was measured and with a pair's two barriers related by its measured gap, and were 0.45 eV off for electrons and 0.53 for holes (root mean square), with the largest misses on wide gaps. Their differences between two substrates under one metal beat predicting none, though for electrons only narrowly without the gaps of over 5 eV, but those between two metals on one substrate didn't: they were 0.44 eV off against 0.38, though 70% of those measured at 0.2 eV or more had the right sign. The works were compared with those of 62 pairs, mostly from liquid drops on ceramics or glass and then raised by 28% (the median by which the solid metals' calculated surface energies exceed their liquids' measured surface tensions), and were 0.76 J/m² too high on average, most of all on nitrides, SiC and diamond, and their differences were worse than predicting none (1.04 against 0.54 J/m²). The dipole is unchecked. Where two metals' barriers were calculated to differ by 0.65 eV or more, the measured difference was typically a third of that, so a ranking of metals is the calculation's, and may not hold in real contacts. The 25 electron barriers that were calculated at 0.6 eV or less, with 1.5 eV or more for holes, were 0.5 eV too low on average. About a fifth of the library was added after this comparison: most of its magnets, ordered alloys and semimetals, every crystal of over 24 atoms, and those with Pr, Nd or a noble gas. Eleven electron barriers with those metals, seven of them Cr's, were then 0.77 eV off, or 0.43 without Cr on BN, which was 2.2 eV too low. Three more were stopped unfinished.", "properties": {"electron barrier": {"bar": "missed, with an error in a change of substrate of 0.63 eV, against a bar of 0.40 and 1.31 for predicting no change", "least_change_taken_as_resolved": "0.65 eV"}, "hole barrier": {"bar": "missed, with an error in a change of substrate of 0.80 eV, against a bar of 0.40 and 1.71 for predicting no change", "least_change_taken_as_resolved": "0.8 eV"}}, "failed": {"a barrier's change between two metals on one substrate": "an error of 0.44 eV, against a bar of 0.40 and 0.38 for predicting no change", "work of separation": "an error in a change of 1.04 J/m², against a bar of 0.45 and 0.54 for predicting no change"}}, "known_limit": "Against measurements of liquid metals on crystals with a gap, this method's works of separation did worse than predicting no change. They are those of ideal, clean faces, and can be many times the measured ones, above all on diamond, SiC and nitrides.", "warnings": ["Nothing tests how far the two crystals would react in time, or whether this interface could be grown. Other faces, endings or oxygen contents can give very different values."], "caution": "Some of these results are doubtful; see the notes after them.", "substrate": {"formula": "LaAlO3", "space_group": "Pm-3m", "lattice_lengths_A": [3.775, 3.775, 3.775], "face": "(110)", "cells_in_the_ending": 1, "outer_planes_before_relaxing": "O, LaAlO at 1.3 Å, O₂ at 2.7 Å (the cut goes through a plane of O₂, and leaves it partly filled, with O)", "on_the_relaxed_bare_face": "each element's outermost atom lies at a depth of 0.0 Å for O, 0.9 Å for La and 1.1 Å for Al", "hse06_gap_eV": 4.87, "r2scan_rvv10_gap_without_spin_orbit_coupling_eV": 4.0, "spin_orbit_coupling_included": true, "bare_ionisation_energy_eV": 7.39, "bare_electron_affinity_eV": 2.52}, "film": {"formula": "Hf", "space_group": "P6_3/mmc", "lattice_lengths_A": [3.183, 3.183, 5.022], "face": "(0001)", "cells_in_the_ending": 1, "outer_planes_before_relaxing": "Hf, Hf at 2.5 Å", "note": "The lattice lengths are the unstrained crystal's, and the bare levels the strained film's.", "bare_work_function_eV": 4.7}, "fit": "12 cells of Hf(0001) on 5 of LaAlO₃(110), with [1-210] along [1-1-2], in 100.8 Å² and 235 atoms; the film is strained by −1.2% and −3.2% in the plane and +0.8% along its normal", "values": {"electron_barrier_eV": 0.32, "hole_barrier_eV": 4.55, "work_of_separation_J_per_m2": 2.31, "shortest_distance_across_A": 2.0, "interface_dipole_eV": 1.86}, "standard_errors": {}, "definitions": {"electron_barrier_eV": "The substrate's conduction edge less the Fermi level.", "hole_barrier_eV": "The Fermi level less the substrate's valence edge.", "work_of_separation_J_per_m2": "The energy to part the interface into two relaxed slabs, with the film still strained.", "shortest_distance_across_A": "The shortest distance between an atom of the substrate and one of the film.", "interface_dipole_eV": "How far joining raises the film's levels against the substrate's, from where a common vacuum level puts them."}, "search": ["the learned potential PET-MAD, with D3's dispersion, relaxed 32 placings, and has a work of separation of 2.43 J/m² for this one", "LaAlO₃ ends, before relaxing and in one cell of its face, in O, LaAlO at 1.3 Å, O₂ at 2.7 Å (the cut goes through a plane of O₂, and leaves it partly filled, with O)", "Hf ends, before relaxing and in one cell of its face, in Hf, Hf at 2.5 Å"], "other_endings": [], "bonding": "shortest distance across 2.00 Å (Hf–O, the film's atom first); contacts within 1.17 times their covalent radii and 0.7 Å of both atoms' shortest: Hf–O 13.9 per nm² at 2.00–2.63 Å, Hf–La 2.0 per nm² at 3.19–3.37 Å, Hf–Al 1.0 per nm² at 3.32 Å", "structure": {"cell_A": [[-7.55, 5.338, 0.0], [-3.775, -10.677, 0.0], [0.0, 0.0, 43.2]], "symbols": "O La Al O O O La Al O O O La Al O O O La Al O O O La Al O O O La Al O O O La Al O O O La Al O O O La Al O O O La Al O O O La Al O O O La Al O O O La Al O O O La Al O O O La Al O O O La Al O O O La Al O O O La Al O O O La Al O O O La Al O O O La Al O O O La Al O O O La Al O O O La Al O O O La Al O O O La Al O O O La Al O O O La Al O O O La Al O O O La Al O O O La Al O O O La Al O O O La Al O O O La Al O O O La Al O O Hf Hf Hf Hf Hf Hf Hf Hf Hf Hf Hf Hf Hf Hf Hf Hf Hf Hf Hf Hf Hf Hf Hf Hf Hf Hf Hf Hf Hf Hf Hf Hf Hf Hf Hf Hf Hf Hf Hf Hf Hf Hf Hf Hf Hf Hf Hf Hf Hf Hf Hf Hf Hf Hf Hf Hf Hf Hf Hf Hf", "substrate_atoms": 175, "positions_from_the_learned_potential_A": [[-5.66, -1.01, 6.54], [-7.55, -0.06, 7.51], [-5.66, -2.51, 7.62], [-7.55, -2.81, 7.44], [-5.66, -4.06, 8.75], [-5.66, -1.44, 9.07], [-7.55, -2.69, 10.25], [-5.66, 0.0, 10.23], [-7.55, 0.02, 10.23], [-5.66, -1.27, 11.63], [-5.66, -3.96, 11.52], [-7.55, -5.34, 12.9], [-5.66, -2.67, 12.9], [-7.55, -2.67, 12.9], [-5.66, -4.0, 14.24], [-5.66, -1.33, 14.24], [-7.55, -2.67, 15.57], [-5.66, -5.34, 15.57], [-7.55, -5.34, 15.57], [-5.66, -1.33, 16.91], [-5.66, -4.0, 16.91], [-7.55, -5.34, 18.24], [-5.66, -2.67, 18.24], [-7.55, -2.67, 18.24], [-5.67, -3.98, 19.63], [-5.65, -1.33, 19.58], [-7.52, -2.67, 20.87], [-5.66, -5.35, 20.92], [-7.56, -5.33, 20.96], [-5.66, -1.37, 22.21], [-5.64, -4.06, 22.34], [-7.52, -5.41, 23.54], [-5.64, -2.66, 23.6], [-7.54, -2.71, 23.52], [-5.58, -1.21, 24.91], [-9.44, -6.35, 6.54], [-7.55, 5.28, 7.51], [-5.66, 2.82, 7.62], [-7.55, 2.53, 7.44], [-5.66, 1.28, 8.75], [-5.66, 3.9, 9.07], [-7.55, 2.65, 10.25], [-9.44, -5.33, 10.23], [-3.77, -10.66, 10.23], [-9.44, -6.61, 11.63], [-5.66, 1.38, 11.52], [-7.55, 0.0, 12.9], [-5.66, 2.67, 12.9], [-7.55, 2.67, 12.9], [-5.66, 1.33, 14.24], [-5.66, 4.0, 14.24], [-7.55, 2.67, 15.57], [-5.66, -0.0, 15.57], [-7.55, 0.0, 15.57], [-5.66, 4.0, 16.91], [-5.66, 1.33, 16.91], [-7.55, 0.0, 18.24], [-5.66, 2.67, 18.24], [-7.55, 2.67, 18.24], [-5.66, 1.36, 19.64], [-9.42, -6.65, 19.54], [-7.56, 2.66, 20.88], [-5.67, -0.01, 20.91], [-7.56, -0.02, 20.9], [-5.73, 3.86, 22.12], [-5.74, 1.23, 22.38], [-7.49, -0.04, 23.51], [-5.63, 2.62, 23.62], [-7.61, 2.59, 23.77], [-9.34, -6.49, 24.55], [-1.89, -1.01, 6.54], [-3.77, -0.06, 7.51], [-1.89, -2.51, 7.62], [-3.77, -2.81, 7.44], [-1.89, -4.06, 8.75], [-1.89, -1.44, 9.07], [-3.78, -2.69, 10.25], [-1.89, 0.0, 10.23], [-3.77, 0.02, 10.23], [-1.89, -1.27, 11.63], [-1.89, -3.96, 11.52], [-3.77, -5.34, 12.9], [-1.89, -2.67, 12.9], [-3.77, -2.67, 12.9], [-1.89, -4.0, 14.24], [-1.89, -1.33, 14.24], [-3.77, -2.67, 15.57], [-1.89, -5.34, 15.57], [-3.77, -5.34, 15.57], [-1.89, -1.33, 16.91], [-1.89, -4.0, 16.91], [-3.77, -5.34, 18.24], [-1.89, -2.67, 18.24], [-3.77, -2.67, 18.24], [-1.89, -4.0, 19.61], [-1.9, -1.34, 19.61], [-3.77, -2.66, 20.88], [-1.89, -5.34, 20.91], [-3.77, -5.34, 20.91], [-1.84, -1.34, 22.29], [-1.88, -4.04, 22.3], [-3.82, -5.29, 23.48], [-1.94, -2.7, 23.61], [-3.77, -2.66, 23.47], [-1.8, -1.34, 25.07], [-5.66, -6.35, 6.54], [-7.55, -5.4, 7.51], [-5.66, -7.85, 7.62], [-3.77, 2.53, 7.44], [-1.89, 1.28, 8.75], [-5.66, -6.78, 9.07], [-3.78, 2.65, 10.25], [-5.66, -5.33, 10.23], [-7.55, -5.32, 10.23], [-5.66, -6.61, 11.63], [-5.66, -9.3, 11.52], [-3.77, 0.0, 12.9], [-5.66, -8.01, 12.9], [-3.77, 2.67, 12.9], [-1.89, 1.33, 14.24], [-5.66, -6.67, 14.24], [-3.77, 2.67, 15.57], [-1.89, 0.0, 15.57], [-3.77, 0.0, 15.57], [-5.66, -6.67, 16.91], [-1.89, 1.33, 16.91], [-3.77, 0.0, 18.24], [-5.66, -8.01, 18.24], [-3.77, 2.67, 18.24], [-5.65, -9.32, 19.62], [-5.67, -6.68, 19.61], [-3.79, 2.67, 20.88], [-1.86, -0.0, 20.92], [-3.76, 0.03, 20.94], [-5.64, -6.69, 22.28], [-5.54, -9.39, 22.33], [-3.79, -0.04, 23.5], [-5.69, -8.07, 23.59], [-3.76, 2.55, 23.41], [-5.82, -6.89, 25.02], [-9.44, -1.01, 6.54], [-3.77, -5.4, 7.51], [-9.44, -2.51, 7.62], [-3.77, -8.15, 7.44], [-9.44, -4.06, 8.75], [-9.44, -1.44, 9.07], [-3.78, -8.03, 10.25], [-1.89, -5.33, 10.23], [-3.77, -5.32, 10.23], [-9.44, -1.27, 11.63], [-9.44, -3.96, 11.52], [0.0, 0.0, 12.9], [-9.44, -2.67, 12.9], [-3.77, -8.01, 12.9], [-9.44, -4.0, 14.24], [-9.44, -1.33, 14.24], [-3.77, -8.01, 15.57], [-9.44, -5.34, 15.57], [0.0, 0.0, 15.57], [-9.44, -1.33, 16.91], [-9.44, -4.0, 16.91], [0.0, 0.0, 18.24], [-9.44, -2.67, 18.24], [-3.77, -8.01, 18.24], [-9.43, -3.97, 19.66], [-9.44, -1.35, 19.63], [-3.8, -8.02, 20.86], [-9.45, -5.38, 20.9], [-11.31, -5.34, 20.89], [-9.45, -1.31, 22.35], [-9.5, -4.1, 22.44], [-7.53, 5.2, 23.58], [-9.4, -2.67, 23.55], [-3.77, -7.91, 23.74], [-9.42, -2.25, 25.35], [-8.3, 2.4, 36.66], [-7.27, 3.86, 34.21], [-8.29, 2.42, 31.63], [-7.3, 3.87, 29.04], [-8.2, 2.36, 26.14], [-0.44, 0.18, 36.66], [-10.73, -3.7, 34.21], [-0.43, 0.2, 31.63], [-10.71, -3.68, 29.05], [-0.61, 0.25, 26.73], [-3.9, -7.39, 36.66], [-2.87, -5.93, 34.21], [-3.89, -7.37, 31.63], [-2.9, -5.98, 29.08], [-3.95, -7.58, 25.95], [-3.58, -4.27, 36.66], [-2.55, -2.81, 34.21], [-3.57, -4.25, 31.63], [-2.48, -2.81, 29.02], [-3.55, -4.29, 26.72], [-3.27, -1.16, 36.66], [-2.24, 0.3, 34.21], [-3.26, -1.14, 31.63], [-2.28, 0.33, 29.13], [-3.25, -1.15, 26.64], [-2.95, 1.96, 36.66], [-5.7, -7.26, 34.21], [-2.94, 1.97, 31.63], [-5.66, -7.28, 29.0], [-3.04, 1.97, 26.51], [-6.41, -5.61, 36.66], [-5.38, -4.15, 34.21], [-6.4, -5.59, 31.63], [-5.38, -4.11, 29.14], [-6.25, -5.51, 26.62], [-6.1, -2.49, 36.66], [-5.07, -1.03, 34.21], [-6.09, -2.47, 31.63], [-5.08, -1.03, 29.07], [-6.04, -2.53, 26.56], [-5.78, 0.62, 36.66], [-4.75, 2.08, 34.21], [-5.78, 0.64, 31.63], [-4.76, 2.08, 29.07], [-5.76, 0.58, 26.54], [-5.47, 3.74, 36.66], [-8.21, -5.48, 34.21], [-5.46, 3.75, 31.63], [-8.19, -5.5, 29.1], [-5.53, 3.78, 26.51], [-8.93, -3.83, 36.66], [-7.9, -2.37, 34.21], [-8.92, -3.81, 31.63], [-7.87, -2.35, 29.06], [-8.89, -3.85, 26.7], [-8.62, -0.71, 36.66], [-7.59, 0.75, 34.21], [-8.61, -0.69, 31.63], [-7.61, 0.79, 29.04], [-8.74, -0.68, 26.67]], "relaxed_positions_A": [[-5.66, -1.01, 6.54], [-7.55, -0.06, 7.51], [-5.66, -2.51, 7.62], [-7.55, -2.81, 7.44], [-5.66, -4.06, 8.75], [-5.66, -1.44, 9.07], [-7.55, -2.69, 10.25], [-5.66, 0.0, 10.23], [-7.55, 0.02, 10.23], [-5.66, -1.27, 11.63], [-5.66, -3.96, 11.52], [-7.55, -5.34, 12.9], [-5.66, -2.67, 12.9], [-7.55, -2.67, 12.9], [-5.66, -4.0, 14.24], [-5.66, -1.33, 14.24], [-7.55, -2.67, 15.57], [-5.66, -5.34, 15.57], [-7.55, -5.34, 15.57], [-5.66, -1.33, 16.91], [-5.66, -4.0, 16.91], [-7.55, -5.34, 18.24], [-5.66, -2.67, 18.24], [-7.55, -2.67, 18.24], [-5.67, -3.98, 19.6], [-5.65, -1.31, 19.56], [-7.52, -2.66, 20.92], [-5.66, -5.33, 20.91], [-7.56, -5.31, 20.93], [-5.66, -1.37, 22.19], [-5.65, -4.02, 22.3], [-7.51, -5.38, 23.58], [-5.63, -2.6, 23.57], [-7.54, -2.64, 23.5], [-5.49, -1.22, 24.93], [-9.44, -6.35, 6.54], [-7.55, 5.28, 7.51], [-5.66, 2.82, 7.62], [-7.55, 2.53, 7.44], [-5.66, 1.28, 8.75], [-5.66, 3.9, 9.07], [-7.55, 2.65, 10.25], [-9.44, -5.33, 10.23], [-3.77, -10.66, 10.23], [-9.44, -6.61, 11.63], [-5.66, 1.38, 11.52], [-7.55, 0.0, 12.9], [-5.66, 2.67, 12.9], [-7.55, 2.67, 12.9], [-5.66, 1.33, 14.24], [-5.66, 4.0, 14.24], [-7.55, 2.67, 15.57], [-5.66, 0.0, 15.57], [-7.55, 0.0, 15.57], [-5.66, 4.0, 16.91], [-5.66, 1.33, 16.91], [-7.55, 0.0, 18.24], [-5.66, 2.67, 18.24], [-7.55, 2.67, 18.24], [-5.67, 1.37, 19.61], [-9.41, -6.62, 19.5], [-7.55, 2.66, 20.92], [-5.67, -0.01, 20.91], [-7.56, -0.02, 20.87], [-5.7, 3.86, 22.07], [-5.72, 1.23, 22.33], [-7.49, 0.03, 23.59], [-5.65, 2.64, 23.57], [-7.59, 2.63, 23.59], [-9.36, -6.51, 24.54], [-1.89, -1.01, 6.54], [-3.77, -0.06, 7.51], [-1.89, -2.51, 7.62], [-3.77, -2.81, 7.44], [-1.89, -4.06, 8.75], [-1.89, -1.44, 9.07], [-3.78, -2.69, 10.25], [-1.89, 0.0, 10.23], [-3.77, 0.02, 10.23], [-1.89, -1.27, 11.63], [-1.89, -3.96, 11.52], [-3.77, -5.34, 12.9], [-1.89, -2.67, 12.9], [-3.77, -2.67, 12.9], [-1.89, -4.0, 14.24], [-1.89, -1.33, 14.24], [-3.77, -2.67, 15.57], [-1.89, -5.34, 15.57], [-3.77, -5.34, 15.57], [-1.89, -1.33, 16.91], [-1.89, -4.0, 16.91], [-3.77, -5.34, 18.24], [-1.89, -2.67, 18.24], [-3.77, -2.67, 18.24], [-1.89, -4.0, 19.58], [-1.9, -1.33, 19.58], [-3.76, -2.66, 20.91], [-1.89, -5.34, 20.92], [-3.78, -5.33, 20.88], [-1.85, -1.31, 22.26], [-1.88, -4.02, 22.28], [-3.83, -5.22, 23.56], [-1.91, -2.64, 23.56], [-3.75, -2.64, 23.43], [-1.84, -1.41, 25.07], [-5.66, -6.35, 6.54], [-7.55, -5.4, 7.51], [-5.66, -7.85, 7.62], [-3.77, 2.53, 7.44], [-1.89, 1.28, 8.75], [-5.66, -6.78, 9.07], [-3.78, 2.65, 10.25], [-5.66, -5.33, 10.23], [-7.55, -5.32, 10.23], [-5.66, -6.61, 11.63], [-5.66, -9.3, 11.52], [-3.77, 0.0, 12.9], [-5.66, -8.01, 12.9], [-3.77, 2.67, 12.9], [-1.89, 1.33, 14.24], [-5.66, -6.67, 14.24], [-3.77, 2.67, 15.57], [-1.89, 0.0, 15.57], [-3.77, 0.0, 15.57], [-5.66, -6.67, 16.91], [-1.89, 1.33, 16.91], [-3.77, 0.0, 18.24], [-5.66, -8.01, 18.24], [-3.77, 2.67, 18.24], [-5.65, -9.33, 19.58], [-5.67, -6.67, 19.58], [-3.79, 2.67, 20.89], [-1.86, 0.01, 20.91], [-3.76, 0.04, 20.91], [-5.63, -6.67, 22.25], [-5.55, -9.35, 22.27], [-3.77, 0.01, 23.55], [-5.69, -8.01, 23.53], [-3.76, 2.56, 23.39], [-5.84, -6.88, 25.0], [-9.44, -1.01, 6.54], [-3.77, -5.4, 7.51], [-9.44, -2.51, 7.62], [-3.77, -8.15, 7.44], [-9.44, -4.06, 8.75], [-9.44, -1.44, 9.07], [-3.78, -8.03, 10.25], [-1.89, -5.33, 10.23], [-3.77, -5.32, 10.23], [-9.44, -1.27, 11.63], [-9.44, -3.96, 11.52], [0.0, 0.0, 12.9], [-9.44, -2.67, 12.9], [-3.77, -8.01, 12.9], [-9.44, -4.0, 14.24], [-9.44, -1.33, 14.24], [-3.77, -8.01, 15.57], [-9.44, -5.34, 15.57], [0.0, 0.0, 15.57], [-9.44, -1.33, 16.91], [-9.44, -4.0, 16.91], [0.0, 0.0, 18.24], [-9.44, -2.67, 18.24], [-3.77, -8.01, 18.24], [-9.43, -3.96, 19.65], [-9.45, -1.34, 19.6], [-3.79, -8.01, 20.9], [-9.44, -5.37, 20.9], [-11.31, -5.33, 20.85], [-9.48, -1.31, 22.34], [-9.49, -4.1, 22.45], [-7.55, 5.24, 23.6], [-9.41, -2.64, 23.55], [-3.79, -7.92, 23.73], [-9.45, -2.28, 25.34], [-8.4, 2.34, 36.66], [-7.37, 3.8, 34.21], [-8.39, 2.36, 31.63], [-7.36, 3.79, 29.03], [-8.36, 2.34, 26.34], [-0.53, 0.11, 36.66], [-10.83, -3.76, 34.21], [-0.53, 0.13, 31.63], [-10.82, -3.73, 29.03], [-0.7, 0.16, 26.7], [-4.0, -7.45, 36.66], [-2.96, -5.99, 34.21], [-3.99, -7.43, 31.63], [-2.97, -6.07, 29.07], [-4.0, -7.64, 25.97], [-3.68, -4.33, 36.66], [-2.65, -2.87, 34.21], [-3.67, -4.32, 31.63], [-2.54, -2.81, 29.02], [-3.65, -4.35, 26.81], [-3.37, -1.22, 36.66], [-2.34, 0.24, 34.21], [-3.36, -1.2, 31.63], [-2.42, 0.26, 29.06], [-3.43, -1.29, 26.57], [-3.05, 1.89, 36.66], [-5.8, -7.32, 34.21], [-3.04, 1.91, 31.63], [-5.71, -7.37, 28.97], [-3.11, 1.95, 26.54], [-6.51, -5.67, 36.66], [-5.48, -4.21, 34.21], [-6.5, -5.65, 31.63], [-5.49, -4.18, 29.14], [-6.38, -5.62, 26.68], [-6.2, -2.56, 36.66], [-5.17, -1.1, 34.21], [-6.19, -2.54, 31.63], [-5.15, -1.12, 29.04], [-6.14, -2.61, 26.53], [-5.88, 0.56, 36.66], [-4.85, 2.02, 34.21], [-5.87, 0.58, 31.63], [-4.83, 2.06, 29.08], [-5.83, 0.55, 26.58], [-5.57, 3.67, 36.66], [-8.31, -5.54, 34.21], [-5.56, 3.69, 31.63], [-8.27, -5.58, 29.13], [-5.6, 3.76, 26.5], [-9.03, -3.89, 36.66], [-8.0, -2.43, 34.21], [-9.02, -3.87, 31.63], [-7.92, -2.39, 29.06], [-8.99, -3.91, 26.74], [-8.71, -0.78, 36.66], [-7.68, 0.68, 34.21], [-8.7, -0.76, 31.63], [-7.71, 0.74, 29.05], [-8.79, -0.76, 26.67]], "largest_force_eV_per_A": 0.059}, "notes_on_the_results": {"warnings": ["LaAlO₃'s bare levels, and so the dipole, are those of its partly filled plane, and may be far from a real surface's. So may the line-up, where the crystals hardly bond."]}, "run_times": ["structure search with the learned potential PET-MAD and D3 (235 atoms): 819 s on 16 vCPUs (AMD EPYC).", "r²SCAN+rVV10 potentials and edges of a bulk crystal in our DFT code (5 atoms): 4 s on 16 vCPUs (AMD EPYC).", "HSE06 band edges of a bulk crystal in our DFT code (5 atoms): 5 s on 16 vCPUs (AMD EPYC).", "r²SCAN+rVV10 relaxation of a slab in our DFT code, 3 runs (60 to 235 atoms): 172 to 1,560 s each on 16 vCPUs (AMD EPYC).", "r²SCAN+rVV10 single point of a slab in our DFT code (235 atoms): 505 s on 60 vCPUs (AMD EPYC).", "r²SCAN+rVV10 single point of a slab in our DFT code, 2 runs (60 to 175 atoms): 156 to 218 s each on 16 vCPUs (AMD EPYC)."]}